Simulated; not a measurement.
{"property": "segregation of a dopant, solute or vacancy to a planar fault", "host": "BP", "host_structure": "zinc-blende", "fault": "coherent twin boundary on (1 1 1)", "guest": "Mn on a site of B, at a charge of −1", "series": ["Guests on sites of B at the coherent twin boundary on (1 1 1) in zinc-blende BP"], "definition": "A segregation energy is that of the cell with the guest at a site, less that with it at the reference, 8.8 Å from the fault's middle. A negative one means that the fault binds the guest. The twin is a rotated one, which keeps the crystal's polarity. The cell has a uniform background of opposite charge, and no free carriers. The record is for this charge alone, which needn't be the stable one. The fault is polar: in r²SCAN an electron's potential energy steps by −0.045 eV across it, as the height rises towards the cation face. So a negative guest lies 0.045 eV higher anywhere below the fault, until free carriers screen the step. Its energies are shifted to count from the crystal on the other side, with the repeated cell's own field taken out. Every method takes r²SCAN's step, so they agree more than they otherwise would.", "method": "r²SCAN, with plane waves and PAW, in a fixed periodic cell of 336 sites, in which the faults lie 18 Å apart and the guest 11.1 Å from its images. The learned potential PET-MAD, which knows no charge, relaxed 24 starts, with the guest or its neighbours pushed off each site. r²SCAN relaxed every atom, from each ideal site, shaken and without symmetry. The plane waves faded out smoothly about a cutoff of 480 eV, with Gaussian smearing of 0.01 eV, and energies are taken to zero width. The k-mesh was 2×2×1, shifted off Γ. The DFT code's search for lower electronic states ran on each final structure, and included magnetic ones. HSE06 and PBEsol repeated the main sites as single points on r²SCAN's structures, at 360 and 360 eV. The structures were scaled by 0.996 for PBEsol, which brings the pure host to that functional's own volume. There is no spin–orbit coupling, and no vibration or temperature. Neighbours are listed out to 2.40 Å, or to 1.22 times the nearest one's distance if that is more. Each site that had ended in a low spin was relaxed again, from a moment of 5 μB and with the guest's bonds lengthened.", "known_errors": "No segregation energy has been checked against a measurement. Wider or longer cells moved ten guests' energies by 0.003 eV (3%) on average, and at most by 0.019. A search with about three times the starts, and harder shakes, changed one of 32 cases drawn at random by over 0.01 eV: an interstitial H, by 0.08. None of those guests had a lone pair.", "doubts": ["Some of these results are doubtful; see the notes after them."], "segregation_energy_on_the_site_nearest_the_fault's_middle_eV": {"r2SCAN": -0.129, "HSE06": -0.113, "PBEsol": 0.061}, "sites": [{"height_ang": -0.99, "segregation_energy_eV": {"r2SCAN": -0.129, "HSE06": -0.113, "PBEsol": 0.061}, "r2SCAN": {"without_the_guest": {"stacking": "hexagonal", "neighbours_ang": "3 P at 1.965, 1 P at 1.988", "bader_charge_e": 0.65}, "neighbours_ang": "4 P at 2.210", "move_off_the_site_ang": 0.03, "bader_charge_e": 0.82, "moment_muB": 3.71, "gap_on_a_mesh_that_misses_the_band_edges_eV": 0.46}}, {"height_ang": 1.65, "segregation_energy_eV": {"r2SCAN": -0.116, "HSE06": -0.126}, "r2SCAN": {"without_the_guest": {"stacking": "cubic", "neighbours_ang": "1 P at 1.961, 3 P at 1.966", "bader_charge_e": 0.68}, "neighbours_ang": "1 P at 2.214, 3 P at 2.219", "move_off_the_site_ang": 0.01, "bader_charge_e": 0.85, "moment_muB": 3.75, "gap_on_a_mesh_that_misses_the_band_edges_eV": 0.44}}, {"height_ang": -3.61, "segregation_energy_eV": {"r2SCAN": 0.107}, "r2SCAN": {"without_the_guest": {"stacking": "cubic", "neighbours_ang": "4 P at 1.964", "bader_charge_e": 0.69}, "neighbours_ang": "3 P at 2.203, 1 P at 2.208", "move_off_the_site_ang": 0.04, "bader_charge_e": 0.83, "moment_muB": 3.71, "gap_on_a_mesh_that_misses_the_band_edges_eV": 0.4}}, {"height_ang": 4.27, "segregation_energy_eV": {"r2SCAN": 0.025}, "r2SCAN": {"without_the_guest": {"stacking": "cubic", "neighbours_ang": "4 P at 1.964", "bader_charge_e": 0.68}, "neighbours_ang": "4 P at 2.208", "move_off_the_site_ang": 0.02, "bader_charge_e": 0.83, "moment_muB": 3.72, "gap_on_a_mesh_that_misses_the_band_edges_eV": 0.39}}, {"height_ang": 6.89, "segregation_energy_eV": {"r2SCAN": 0.002}, "r2SCAN": {"without_the_guest": {"stacking": "cubic", "neighbours_ang": "4 P at 1.964", "bader_charge_e": 0.68}, "neighbours_ang": "4 P at 2.208", "move_off_the_site_ang": 0.01, "bader_charge_e": 0.83, "moment_muB": 3.72, "gap_on_a_mesh_that_misses_the_band_edges_eV": 0.37}}, {"height_ang": -8.85, "role": "the reference", "stands_at_eV": 0.046, "r2SCAN": {"without_the_guest": {"stacking": "cubic", "neighbours_ang": "4 P at 1.964", "bader_charge_e": 0.68}, "neighbours_ang": "4 P at 2.208", "move_off_the_site_ang": 0.01, "bader_charge_e": 0.83, "moment_muB": 3.72, "gap_on_a_mesh_that_misses_the_band_edges_eV": 0.36}}], "clean_fault_r2SCAN": {"energy_mJ_per_m2": 18.9, "expansion_along_the_normal_ang": 0.024, "volume_for_each_site_ang3": 11.68}, "perfect_crystal_r2SCAN": {"space_group": "F-43m (216)", "unstrained_cell_to_which_the_indices_refer": {"a_ang": 4.536, "b_ang": 4.536, "c_ang": 4.536, "alpha": 90.0, "beta": 90.0, "gamma": 90.0}, "bulk_modulus_at_fixed_shape_and_sites_GPa": 169, "unstrained_gap_eV": 1.41}, "structures_r2SCAN": {"about": "The atoms are those nearest the guest, in Å from it, with z along the fault's normal.", "cell_ang": [[9.623, -5.556, 0.0], [0.0, 11.112, 0.0], [0.0, 0.0, 36.715]], "at_a_height_of_-0.99_ang": ["Mn 0.000 0.000 0.000", "P 0.000 0.000 2.207", "P 1.794 1.036 -0.773", "P 0.000 -2.071 -0.773", "P -1.794 1.036 -0.773", "B 1.645 2.822 -0.041", "B 3.267 0.014 -0.041", "B -1.622 -2.836 -0.041", "B 1.622 -2.836 -0.041", "B -3.267 0.013 -0.041", "B -1.645 2.823 -0.041", "B 1.630 0.941 2.678", "B 0.000 -1.882 2.678", "B -1.629 0.941 2.678", "B 1.641 0.948 -2.705", "B 0.000 -1.895 -2.705", "B -1.641 0.948 -2.705"], "at_the_reference": ["Mn 0.000 0.000 0.000", "P 1.798 1.038 -0.753", "P 0.000 -2.075 -0.753", "P -1.797 1.038 -0.753", "P 0.000 0.000 2.209", "B -1.624 -2.833 -0.020", "B -3.265 0.010 -0.020", "B 1.641 2.823 -0.020", "B 3.266 0.010 -0.020", "B 1.625 -2.832 -0.020", "B -1.641 2.824 -0.020", "B -1.629 -0.940 2.672", "B 1.630 -0.940 2.672", "B 0.000 1.882 2.672", "B 1.642 0.948 -2.685", "B 0.000 -1.896 -2.685", "B -1.642 0.948 -2.685"]}, "notes_on_the_results": {"doubts": ["In PBEsol the largest moments at the main sites are 0.37, 3.39 and 0.41 μB, unlike r²SCAN's, so its energies are of another magnetic state."]}, "run_times": ["r²SCAN relaxation of the perfect crystal, in the DFT code (2 atoms): 7 s on 8 vCPUs (AMD EPYC).", "r²SCAN relaxation of a fault, with single points of it and of the perfect crystal, in the DFT code, 2 runs (28 to 52 atoms): 36 to 223 s each on 16 vCPUs (AMD EPYC, Intel Xeon Platinum 8375C).", "a search of a guest's sites and forms on the learned potential PET-MAD (336 atoms): 266 s on 16 vCPUs (AMD EPYC).", "r²SCAN runs of the wide cell without a guest, in the DFT code, 2 runs (336 atoms): 54 to 110 s each on 16 vCPUs (AMD EPYC 9755, Intel Xeon).", "r²SCAN relaxation and single point of a guest at one site, in the DFT code, 11 runs (336 atoms): 997 to 6,087 s each on 16 vCPUs (AMD EPYC, Intel Xeon).", "HSE06 single points on r²SCAN's structures, in the DFT code (336 atoms): 2,803 s on 32 vCPUs (AMD EPYC).", "PBEsol search for the perfect crystal's volume, in the DFT code (2 atoms): 4 s on 8 vCPUs (AMD EPYC).", "PBEsol single points on r²SCAN's structures, in the DFT code, 3 runs (336 atoms): 728 to 1,065 s each on 16 vCPUs (AMD EPYC, AMD EPYC 9755, Intel Xeon)."]}